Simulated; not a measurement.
{"series": "Thermal ALD from Ru(tmm)(CO)3 and Al(CH3)3", "what_changes": "the film or its face", "about": "These values are gathered from the members' own records, and the series may have further members that aren't given here. A pair of members is compared in the methods that have both. The methods disagree on it if two put it in opposite orders, each by more than any stated margin, and it's otherwise too close to tell if one is within that margin. Signs are counted likewise. A percentage is null where the mean size is within the margin. Agreement between methods doesn't show that they're right.", "quantities": [{"quantity": "the lowest temperature at which one dose of the precursor by itself leaves a C atom a nm² in broken ligands, in K", "methods_and_checks": ["Our own mean-field simulations of thermal ALD on one face of the film, every 25 °C from 50 to 650 °C, with rate constants from plane-wave DFT: rev-vdW-DF2's structures and vibrations, and each functional's single points. Doses are 10 Pa of the precursor for 2 s and 100 Pa of each co-reactant for 10 s. optB88-vdW is close kin to rev-vdW-DF2, and RPBE has no dispersion, which can give a molecule a false barrier to landing. The model has only the film's own surface and buries free carbon only where a quantity says so, so it can miss the decomposition that ends a real window. It assumes that by-products never return, so that an uphill cycle can run, that a dose of Si or B limits itself, and that just one layer of a compound film can react in a cycle, and mixes freely. It also assumes that H and a co-reactant's own species don't crowd the precursor's, though in DFT's layers they do. Many windows rest on that, so a note gives rev-vdW-DF2's value with shared crowding where it differs. Each cycle has its own list of steps, whose choice can change a carbon-bearing precursor's growth hundreds of times, and decide whether there is any. A full layer can jam, since a step's products need their whole size in it, which can give a false lack of growth. Growth can be very sensitive to those sizes: making one residue 7% smaller cut one cycle's a hundredfold, and giving fragments that differ only in H their own sizes, in place of one, moved some onsets by over 200 K, in several functionals alike. Growth counts as the film's where it's near its composition, the precursor doesn't go on depositing with its residues, and no one foreign solid stays favoured, with over one atom a nm² of its foreign elements on the face, through all the doses (in unlimited growth, the precursor's) of the last cycle, or of most of the last ones where they swing. One usually is after some dose, so a real film may be impure. Growth doesn't count as self-limited where a longer dose of the precursor, or of a co-reactant with Al or Zn, was found to raise the deposit steeply, to several layers. All four functionals put every checked deposition from a halide, a carbonyl or RuO4 too far uphill, by about half of its enthalpy's mean size, so a lack of growth, or etching, may be false even where they agree. This model missed our pass mark against published processes (70% of each outcome right, and temperatures within 50 K, better than guessing their median and 75% in order). So did an earlier version, whose cases guided its changes. It ran at its own doses, on flat faces, and is fitted to no case, but wasn't built blind to any. Growth counted, self-limited or not, at any temperature that the paper tried, unless one foreign solid stayed favoured. The figures are rev-vdW-DF2's. Its new cases are too few for a pass. Of 6 processes that grew the metal, it grew it in 3, but all of those are just old cases with one more dose. In 6 that grew an oxide or a nitride, it grew no metal, but nothing else either. For 7 precursors, its temperatures of decomposition were a mean 219 K from the published ones (42% of the absolute temperature; +162 K with its sign), or 120 K (23%; +40 K) if their carbon can become graphite, against 85 K for guessing their median. Many of the published ones are only upper bounds, and one is disputed. On the old cases, which are no test of the changes, it grew the metal in 19 of the 24 that did (RPBE in 4, and rev-vdW-DF2 in 2 if every adsorbate crowds every other), and wrongly in 3 of the 11 that didn't. It was off by 78 K (16%; +58 K) in 18 lowest reported temperatures of growth, against 47 K for guessing, and by 267 K (50%; +255 K) in 8 of decomposition, or 126 K (24%; +37 K) with graphite, against 86 K. Temperatures outside 50 to 650 °C count as those ends, and without graphite 9 of the 15 precursors didn't decompose below 650 °C. Most of the processes that grew the metal burn the ligands of Ru, Rh or Ir, and none confirms the model's growth from a chloride, or of a silicide or an aluminide. The model also missed our pass mark on published processes for Co, Cu, Ni, Pt, W and four nitrides, with no silicide or aluminide among them. They were listed beforehand, but the model was then changed after runs on closely related cycles, and a few weren't calculated. In rev-vdW-DF2 it grew the metal in 13 of 15 that did (7 if every adsorbate crowds every other, and 4 in RPBE), though two of those were only a Cu precursor's own decomposition. The count stayed at 13 until more of nitrogen's steps were added, which made it 14, but that came after these results had been seen, so the gain is no test. It grew the metal in just 2 of 12 more that had been set aside as poorer tests. It grew a conducting nitride in 2 of 10 that did, and only from 450 °C. Of 28 that gave an oxide, another nitride or nothing, it wrongly grew the conductor in 11 (4 with that crowding), and nothing in 14. With O₂ or O₃ as the only co-reactant, all 12 processes of Co, Cu, Ni and W really gave oxides, but it gave the metal in 7. It was off by a mean 122 K (23% of the absolute temperature; +89 K with its sign) in 11 lowest reported temperatures of growth, most of all on the nitrides, against 79 K for guessing their median. In 11 temperatures of decomposition, many only bounds and none on Cu or Ni, it was off by 264 K (51%; +264 K), or 135 K (26%; +84 K) with graphite, against 66 K. Those figures count as 650 °C the 2 that didn't grow below that, and the 7 that didn't decompose (1 with graphite)."], "members": [{"member": "RuAl(100)", "note": "None up to 923 K in RPBE. With shared crowding, 673 K. Any metal from the precursor by itself grows at this compound face's rates, though it would soon cover the face, so such growth may be false. The precursor's carbon has no sink in the model's main runs, so any that stays shuts the face, and limits the growth by assumption. A lack of deposition by the precursor alone, or a window's upper end, is therefore no sign that it's stable. In the other limit, if its carbon can also become graphite with no barrier, which may be too easy, the precursor alone first goes on depositing at 400 °C in rev-vdW-DF2. Only bare C atoms and chains become graphite, so any other fragments can jam the face, and delay that by over 100 K.", "rev-vdW-DF2": 648.0, "r²SCAN+rVV10": 698.0, "optB88-vdW": 648.0}, {"member": "RuAl(110)", "note": "Perhaps lower in rev-vdW-DF2, r²SCAN+rVV10, optB88-vdW and RPBE. The precursor's carbon has no sink in the model's main runs, so any that stays shuts the face, and limits the growth by assumption. A lack of deposition by the precursor alone, or a window's upper end, is therefore no sign that it's stable. In the other limit, if its carbon can also become graphite with no barrier, which may be too easy, the precursor alone first goes on depositing at 150 °C in rev-vdW-DF2. Only bare C atoms and chains become graphite, so any other fragments can jam the face, and delay that by over 100 K.", "rev-vdW-DF2": 323.0, "r²SCAN+rVV10": 323.0, "optB88-vdW": 323.0, "RPBE": 323.0}], "agreement": {"margin": 25.0, "all methods but RPBE": {"on_each_member's_sign": {"agree": 2, "disagree": 0}, "on_each_pair's_order": {"agree": 1, "disagree": 0}}, "all methods": {"on_each_member's_sign": {"agree": 2, "disagree": 0}, "on_each_pair's_order": {"agree": 1, "disagree": 0}}, "r²SCAN+rVV10 against rev-vdW-DF2": {"on_each_member's_sign": {"agree": 2, "disagree": 0}, "on_each_pair's_order": {"agree": 1, "disagree": 0}, "mean_difference": 25.0, "mean_absolute_difference_as_percent_of_the_mean_size": 5.1, "mean_absolute_difference_in_changes_between_members_as_percent_of_their_mean_size": 15.4}, "optB88-vdW against rev-vdW-DF2": {"on_each_member's_sign": {"agree": 2, "disagree": 0}, "on_each_pair's_order": {"agree": 1, "disagree": 0}, "mean_difference": 0.0, "mean_absolute_difference_as_percent_of_the_mean_size": 0.0, "mean_absolute_difference_in_changes_between_members_as_percent_of_their_mean_size": 0.0}}}, {"quantity": "the lowest temperature at which the precursor by itself goes on depositing if its carbon can also become graphite with no barrier, in K", "methods_and_checks": ["Our own mean-field simulations of thermal ALD on one face of the film, every 25 °C from 50 to 650 °C, with rate constants from plane-wave DFT: rev-vdW-DF2's structures and vibrations, and each functional's single points. Doses are 10 Pa of the precursor for 2 s and 100 Pa of each co-reactant for 10 s. optB88-vdW is close kin to rev-vdW-DF2, and RPBE has no dispersion, which can give a molecule a false barrier to landing. The model has only the film's own surface and buries free carbon only where a quantity says so, so it can miss the decomposition that ends a real window. It assumes that by-products never return, so that an uphill cycle can run, that a dose of Si or B limits itself, and that just one layer of a compound film can react in a cycle, and mixes freely. It also assumes that H and a co-reactant's own species don't crowd the precursor's, though in DFT's layers they do. Many windows rest on that, so a note gives rev-vdW-DF2's value with shared crowding where it differs. Each cycle has its own list of steps, whose choice can change a carbon-bearing precursor's growth hundreds of times, and decide whether there is any. A full layer can jam, since a step's products need their whole size in it, which can give a false lack of growth. Growth can be very sensitive to those sizes: making one residue 7% smaller cut one cycle's a hundredfold, and giving fragments that differ only in H their own sizes, in place of one, moved some onsets by over 200 K, in several functionals alike. Growth counts as the film's where it's near its composition, the precursor doesn't go on depositing with its residues, and no one foreign solid stays favoured, with over one atom a nm² of its foreign elements on the face, through all the doses (in unlimited growth, the precursor's) of the last cycle, or of most of the last ones where they swing. One usually is after some dose, so a real film may be impure. Growth doesn't count as self-limited where a longer dose of the precursor, or of a co-reactant with Al or Zn, was found to raise the deposit steeply, to several layers. All four functionals put every checked deposition from a halide, a carbonyl or RuO4 too far uphill, by about half of its enthalpy's mean size, so a lack of growth, or etching, may be false even where they agree. This model missed our pass mark against published processes (70% of each outcome right, and temperatures within 50 K, better than guessing their median and 75% in order). So did an earlier version, whose cases guided its changes. It ran at its own doses, on flat faces, and is fitted to no case, but wasn't built blind to any. Growth counted, self-limited or not, at any temperature that the paper tried, unless one foreign solid stayed favoured. The figures are rev-vdW-DF2's. Its new cases are too few for a pass. Of 6 processes that grew the metal, it grew it in 3, but all of those are just old cases with one more dose. In 6 that grew an oxide or a nitride, it grew no metal, but nothing else either. For 7 precursors, its temperatures of decomposition were a mean 219 K from the published ones (42% of the absolute temperature; +162 K with its sign), or 120 K (23%; +40 K) if their carbon can become graphite, against 85 K for guessing their median. Many of the published ones are only upper bounds, and one is disputed. On the old cases, which are no test of the changes, it grew the metal in 19 of the 24 that did (RPBE in 4, and rev-vdW-DF2 in 2 if every adsorbate crowds every other), and wrongly in 3 of the 11 that didn't. It was off by 78 K (16%; +58 K) in 18 lowest reported temperatures of growth, against 47 K for guessing, and by 267 K (50%; +255 K) in 8 of decomposition, or 126 K (24%; +37 K) with graphite, against 86 K. Temperatures outside 50 to 650 °C count as those ends, and without graphite 9 of the 15 precursors didn't decompose below 650 °C. Most of the processes that grew the metal burn the ligands of Ru, Rh or Ir, and none confirms the model's growth from a chloride, or of a silicide or an aluminide. The model also missed our pass mark on published processes for Co, Cu, Ni, Pt, W and four nitrides, with no silicide or aluminide among them. They were listed beforehand, but the model was then changed after runs on closely related cycles, and a few weren't calculated. In rev-vdW-DF2 it grew the metal in 13 of 15 that did (7 if every adsorbate crowds every other, and 4 in RPBE), though two of those were only a Cu precursor's own decomposition. The count stayed at 13 until more of nitrogen's steps were added, which made it 14, but that came after these results had been seen, so the gain is no test. It grew the metal in just 2 of 12 more that had been set aside as poorer tests. It grew a conducting nitride in 2 of 10 that did, and only from 450 °C. Of 28 that gave an oxide, another nitride or nothing, it wrongly grew the conductor in 11 (4 with that crowding), and nothing in 14. With O₂ or O₃ as the only co-reactant, all 12 processes of Co, Cu, Ni and W really gave oxides, but it gave the metal in 7. It was off by a mean 122 K (23% of the absolute temperature; +89 K with its sign) in 11 lowest reported temperatures of growth, most of all on the nitrides, against 79 K for guessing their median. In 11 temperatures of decomposition, many only bounds and none on Cu or Ni, it was off by 264 K (51%; +264 K), or 135 K (26%; +84 K) with graphite, against 66 K. Those figures count as 650 °C the 2 that didn't grow below that, and the 7 that didn't decompose (1 with graphite)."], "members": [{"member": "RuAl(100)", "note": "With shared crowding, 698 K. Any metal from the precursor by itself grows at this compound face's rates, though it would soon cover the face, so such growth may be false. The precursor's carbon has no sink in the model's main runs, so any that stays shuts the face, and limits the growth by assumption. A lack of deposition by the precursor alone, or a window's upper end, is therefore no sign that it's stable. In the other limit, if its carbon can also become graphite with no barrier, which may be too easy, the precursor alone first goes on depositing at 400 °C in rev-vdW-DF2. Only bare C atoms and chains become graphite, so any other fragments can jam the face, and delay that by over 100 K.", "rev-vdW-DF2": 673.0, "r²SCAN+rVV10": 698.0, "optB88-vdW": 698.0, "RPBE": 823.0}, {"member": "RuAl(110)", "note": "With shared crowding, 448 K. The precursor's carbon has no sink in the model's main runs, so any that stays shuts the face, and limits the growth by assumption. A lack of deposition by the precursor alone, or a window's upper end, is therefore no sign that it's stable. In the other limit, if its carbon can also become graphite with no barrier, which may be too easy, the precursor alone first goes on depositing at 150 °C in rev-vdW-DF2. Only bare C atoms and chains become graphite, so any other fragments can jam the face, and delay that by over 100 K.", "rev-vdW-DF2": 423.0, "r²SCAN+rVV10": 423.0, "optB88-vdW": 423.0, "RPBE": 423.0}], "agreement": {"margin": 25.0, "all methods but RPBE": {"on_each_member's_sign": {"agree": 2, "disagree": 0}, "on_each_pair's_order": {"agree": 1, "disagree": 0}}, "all methods": {"on_each_member's_sign": {"agree": 2, "disagree": 0}, "on_each_pair's_order": {"agree": 1, "disagree": 0}}, "r²SCAN+rVV10 against rev-vdW-DF2": {"on_each_member's_sign": {"agree": 2, "disagree": 0}, "on_each_pair's_order": {"agree": 1, "disagree": 0}, "mean_difference": 12.5, "mean_absolute_difference_as_percent_of_the_mean_size": 2.3, "mean_absolute_difference_in_changes_between_members_as_percent_of_their_mean_size": 10.0}, "optB88-vdW against rev-vdW-DF2": {"on_each_member's_sign": {"agree": 2, "disagree": 0}, "on_each_pair's_order": {"agree": 1, "disagree": 0}, "mean_difference": 12.5, "mean_absolute_difference_as_percent_of_the_mean_size": 2.3, "mean_absolute_difference_in_changes_between_members_as_percent_of_their_mean_size": 10.0}, "RPBE against rev-vdW-DF2": {"on_each_member's_sign": {"agree": 2, "disagree": 0}, "on_each_pair's_order": {"agree": 1, "disagree": 0}, "mean_difference": 75.0, "mean_absolute_difference_as_percent_of_the_mean_size": 13.7, "mean_absolute_difference_in_changes_between_members_as_percent_of_their_mean_size": 60.0}}}, {"quantity": "the width of the film's window of self-limited growth up to 400 °C, in K (25 for each temperature in it)", "methods_and_checks": ["Our own mean-field simulations of thermal ALD on one face of the film, every 25 °C from 50 to 650 °C, with rate constants from plane-wave DFT: rev-vdW-DF2's structures and vibrations, and each functional's single points. Doses are 10 Pa of the precursor for 2 s and 100 Pa of each co-reactant for 10 s. optB88-vdW is close kin to rev-vdW-DF2, and RPBE has no dispersion, which can give a molecule a false barrier to landing. The model has only the film's own surface and buries free carbon only where a quantity says so, so it can miss the decomposition that ends a real window. It assumes that by-products never return, so that an uphill cycle can run, that a dose of Si or B limits itself, and that just one layer of a compound film can react in a cycle, and mixes freely. It also assumes that H and a co-reactant's own species don't crowd the precursor's, though in DFT's layers they do. Many windows rest on that, so a note gives rev-vdW-DF2's value with shared crowding where it differs. Each cycle has its own list of steps, whose choice can change a carbon-bearing precursor's growth hundreds of times, and decide whether there is any. A full layer can jam, since a step's products need their whole size in it, which can give a false lack of growth. Growth can be very sensitive to those sizes: making one residue 7% smaller cut one cycle's a hundredfold, and giving fragments that differ only in H their own sizes, in place of one, moved some onsets by over 200 K, in several functionals alike. Growth counts as the film's where it's near its composition, the precursor doesn't go on depositing with its residues, and no one foreign solid stays favoured, with over one atom a nm² of its foreign elements on the face, through all the doses (in unlimited growth, the precursor's) of the last cycle, or of most of the last ones where they swing. One usually is after some dose, so a real film may be impure. Growth doesn't count as self-limited where a longer dose of the precursor, or of a co-reactant with Al or Zn, was found to raise the deposit steeply, to several layers. All four functionals put every checked deposition from a halide, a carbonyl or RuO4 too far uphill, by about half of its enthalpy's mean size, so a lack of growth, or etching, may be false even where they agree. This model missed our pass mark against published processes (70% of each outcome right, and temperatures within 50 K, better than guessing their median and 75% in order). So did an earlier version, whose cases guided its changes. It ran at its own doses, on flat faces, and is fitted to no case, but wasn't built blind to any. Growth counted, self-limited or not, at any temperature that the paper tried, unless one foreign solid stayed favoured. The figures are rev-vdW-DF2's. Its new cases are too few for a pass. Of 6 processes that grew the metal, it grew it in 3, but all of those are just old cases with one more dose. In 6 that grew an oxide or a nitride, it grew no metal, but nothing else either. For 7 precursors, its temperatures of decomposition were a mean 219 K from the published ones (42% of the absolute temperature; +162 K with its sign), or 120 K (23%; +40 K) if their carbon can become graphite, against 85 K for guessing their median. Many of the published ones are only upper bounds, and one is disputed. On the old cases, which are no test of the changes, it grew the metal in 19 of the 24 that did (RPBE in 4, and rev-vdW-DF2 in 2 if every adsorbate crowds every other), and wrongly in 3 of the 11 that didn't. It was off by 78 K (16%; +58 K) in 18 lowest reported temperatures of growth, against 47 K for guessing, and by 267 K (50%; +255 K) in 8 of decomposition, or 126 K (24%; +37 K) with graphite, against 86 K. Temperatures outside 50 to 650 °C count as those ends, and without graphite 9 of the 15 precursors didn't decompose below 650 °C. Most of the processes that grew the metal burn the ligands of Ru, Rh or Ir, and none confirms the model's growth from a chloride, or of a silicide or an aluminide. The model also missed our pass mark on published processes for Co, Cu, Ni, Pt, W and four nitrides, with no silicide or aluminide among them. They were listed beforehand, but the model was then changed after runs on closely related cycles, and a few weren't calculated. In rev-vdW-DF2 it grew the metal in 13 of 15 that did (7 if every adsorbate crowds every other, and 4 in RPBE), though two of those were only a Cu precursor's own decomposition. The count stayed at 13 until more of nitrogen's steps were added, which made it 14, but that came after these results had been seen, so the gain is no test. It grew the metal in just 2 of 12 more that had been set aside as poorer tests. It grew a conducting nitride in 2 of 10 that did, and only from 450 °C. Of 28 that gave an oxide, another nitride or nothing, it wrongly grew the conductor in 11 (4 with that crowding), and nothing in 14. With O₂ or O₃ as the only co-reactant, all 12 processes of Co, Cu, Ni and W really gave oxides, but it gave the metal in 7. It was off by a mean 122 K (23% of the absolute temperature; +89 K with its sign) in 11 lowest reported temperatures of growth, most of all on the nitrides, against 79 K for guessing their median. In 11 temperatures of decomposition, many only bounds and none on Cu or Ni, it was off by 264 K (51%; +264 K), or 135 K (26%; +84 K) with graphite, against 66 K. Those figures count as 650 °C the 2 that didn't grow below that, and the 7 that didn't decompose (1 with graphite)."], "members": [{"member": "RuAl(100)", "note": "Any metal from the precursor by itself grows at this compound face's rates, though it would soon cover the face, so such growth may be false. The precursor's carbon has no sink in the model's main runs, so any that stays shuts the face, and limits the growth by assumption. A lack of deposition by the precursor alone, or a window's upper end, is therefore no sign that it's stable. In the other limit, if its carbon can also become graphite with no barrier, which may be too easy, the precursor alone first goes on depositing at 400 °C in rev-vdW-DF2. Only bare C atoms and chains become graphite, so any other fragments can jam the face, and delay that by over 100 K.", "rev-vdW-DF2": 0.0, "r²SCAN+rVV10": 0.0, "optB88-vdW": 0.0, "RPBE": 0.0}, {"member": "RuAl(110)", "note": "The precursor's carbon has no sink in the model's main runs, so any that stays shuts the face, and limits the growth by assumption. A lack of deposition by the precursor alone, or a window's upper end, is therefore no sign that it's stable. In the other limit, if its carbon can also become graphite with no barrier, which may be too easy, the precursor alone first goes on depositing at 150 °C in rev-vdW-DF2. Only bare C atoms and chains become graphite, so any other fragments can jam the face, and delay that by over 100 K.", "rev-vdW-DF2": 0.0, "r²SCAN+rVV10": 0.0, "optB88-vdW": 0.0, "RPBE": 0.0}], "agreement": {"margin": 25.0, "all methods but RPBE": {"on_each_member's_sign": {"agree": 0, "disagree": 0, "too_close_to_tell": 2}, "on_each_pair's_order": {"agree": 0, "disagree": 0, "too_close_to_tell": 1}}, "all methods": {"on_each_member's_sign": {"agree": 0, "disagree": 0, "too_close_to_tell": 2}, "on_each_pair's_order": {"agree": 0, "disagree": 0, "too_close_to_tell": 1}}, "r²SCAN+rVV10 against rev-vdW-DF2": {"on_each_member's_sign": {"agree": 0, "disagree": 0, "too_close_to_tell": 2}, "on_each_pair's_order": {"agree": 0, "disagree": 0, "too_close_to_tell": 1}, "mean_difference": 0.0, "mean_absolute_difference_as_percent_of_the_mean_size": null, "mean_absolute_difference_in_changes_between_members_as_percent_of_their_mean_size": null}, "optB88-vdW against rev-vdW-DF2": {"on_each_member's_sign": {"agree": 0, "disagree": 0, "too_close_to_tell": 2}, "on_each_pair's_order": {"agree": 0, "disagree": 0, "too_close_to_tell": 1}, "mean_difference": 0.0, "mean_absolute_difference_as_percent_of_the_mean_size": null, "mean_absolute_difference_in_changes_between_members_as_percent_of_their_mean_size": null}, "RPBE against rev-vdW-DF2": {"on_each_member's_sign": {"agree": 0, "disagree": 0, "too_close_to_tell": 2}, "on_each_pair's_order": {"agree": 0, "disagree": 0, "too_close_to_tell": 1}, "mean_difference": 0.0, "mean_absolute_difference_as_percent_of_the_mean_size": null, "mean_absolute_difference_in_changes_between_members_as_percent_of_their_mean_size": null}}}]}